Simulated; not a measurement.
{"material": "amorphous Si₄₀Al₃₀Sc₁₇La₁₃ oxide", "family": "silicate, aluminate and oxynitride glasses", "design": {"Al": 30, "Mg": 0, "Sr": 0, "La": 13, "Y": 0, "Sc": 17, "Ta": 0, "Ti": 0, "nitrogen": 0}, "nominal_atomic_percent": {"Si": 14.81, "Al": 11.11, "Sc": 6.3, "La": 4.82, "O": 62.96}, "method": "One small cell of this glass, which a learned potential quenched from the melt. r²SCAN in the DFT code relaxed the atoms without spin, in a cell whose volume the potential had set, and HSE06 was run on the result. A gap lies between a cell's highest filled and lowest empty levels at Γ, so tail and defect states count. The formation energy is from the elements' crystals and O₂ and N₂ molecules, with no correction. The quench is many orders of magnitude faster than any real melt's, and the glass has no hydrogen or pores, so a deposited film may be denser or lighter. This composition may crystallise or unmix when it is really melted.", "check_against_measurements": "None of these values has been checked against measurements.", "atoms_in_the_cell": {"Al": 9, "La": 4, "O": 51, "Sc": 5, "Si": 12}, "shows_crystalline_order": false, "formation_energy_ev_per_atom": -3.235, "r2scan_gap_ev": 4.362, "hse06_gap_ev": 5.582, "relaxation": {"converged": true, "steps": 9, "energy_change_ev": -0.118, "largest_force_left_ev_per_angstrom": 0.041}, "structure_from_the_learned_potential": {"cubic_cell_side_angstrom": 10.288, "positions_angstrom": {"Al": [[7.802, 0.899, 3.959], [5.81, 9.345, 1.713], [1.188, 9.897, 7.819], [7.886, 6.427, 7.437], [1.545, 6.756, 4.802], [5.126, 7.066, 8.937], [4.735, 7.692, 3.961], [4.033, 10.257, 9.291], [7.015, 9.266, 6.055]], "La": [[2.432, 10.059, 3.618], [4.508, 2.387, 1.227], [0.375, 3.521, 9.241], [7.676, 2.778, 6.888]], "O": [[7.782, 5.307, 6.046], [5.448, 10.182, 0.172], [5.245, 8.784, 8.405], [5.692, 8.285, 5.41], [4.122, 1.727, 8.822], [0.472, 4.569, 1.357], [9.354, 7.725, 2.052], [9.869, 6.602, 5.173], [0.595, 8.23, 7.437], [1.008, 2.042, 1.075], [1.564, 7.123, 1.447], [7.987, 5.652, 0.978], [4.072, 1.879, 3.508], [8.237, 0.341, 0.091], [8.013, 8.146, 7.025], [9.195, 4.207, 4.039], [3.932, 6.67, 7.683], [3.158, 4.092, 8.033], [1.588, 5.55, 3.541], [4.438, 2.632, 6.211], [7.747, 6.398, 3.569], [4.808, 6.32, 2.885], [9.405, 6.055, 8.242], [0.132, 2.74, 6.936], [1.937, 5.766, 6.219], [5.353, 4.553, 0.864], [2.886, 9.616, 8.052], [1.591, 6.018, 8.785], [6.796, 0.401, 2.392], [2.941, 0.362, 0.441], [6.353, 1.529, 4.842], [6.637, 6.228, 8.66], [4.473, 6.958, 0.244], [3.222, 7.694, 4.906], [0.73, 0.589, 9.197], [0.782, 9.664, 1.428], [0.569, 0.215, 6.275], [8.765, 1.71, 2.508], [0.964, 8.479, 4.341], [6.826, 2.519, 0.796], [8.518, 3.449, 8.969], [8.114, 9.574, 4.699], [4.52, 9.073, 2.854], [0.009, 7.983, 9.854], [3.988, 0.163, 5.465], [7.033, 0.324, 7.288], [3.042, 4.965, 1.419], [5.827, 3.593, 8.229], [1.038, 1.933, 4.294], [8.912, 1.66, 5.172], [6.847, 7.985, 1.544]], "Sc": [[4.007, 8.64, 6.588], [7.065, 9.715, 9.023], [7.05, 4.444, 9.998], [9.736, 8.619, 5.572], [0.027, 3.085, 2.83]], "Si": [[0.319, 8.106, 1.152], [0.318, 7.057, 8.555], [1.318, 0.603, 0.428], [4.719, 1.555, 4.983], [7.933, 6.877, 1.999], [2.695, 5.62, 7.588], [4.476, 5.816, 1.396], [8.679, 5.587, 4.656], [7.725, 1.275, 1.288], [0.179, 1.728, 5.677], [4.392, 2.983, 7.815], [1.606, 5.556, 1.95]]}}, "structure_relaxed_by_dft": {"cubic_cell_side_angstrom": 10.288, "positions_angstrom": {"Al": [[7.809, 0.864, 3.954], [5.793, 9.333, 1.699], [1.207, 9.912, 7.817], [7.901, 6.434, 7.445], [1.544, 6.737, 4.796], [5.148, 7.056, 8.919], [4.725, 7.7, 3.949], [4.01, 10.285, 9.319], [7.017, 9.269, 6.061]], "La": [[2.428, 10.067, 3.639], [4.554, 2.403, 1.298], [0.362, 3.537, 9.208], [7.645, 2.819, 6.857]], "O": [[7.769, 5.323, 6.043], [5.443, 10.173, 0.152], [5.291, 8.761, 8.373], [5.684, 8.31, 5.398], [4.09, 1.738, 8.82], [0.457, 4.569, 1.363], [9.341, 7.719, 2.02], [9.861, 6.611, 5.179], [0.622, 8.241, 7.428], [0.966, 2.032, 1.095], [1.558, 7.13, 1.458], [7.976, 5.637, 0.995], [4.075, 1.881, 3.551], [8.213, 0.336, 0.064], [8.014, 8.165, 7.06], [9.189, 4.231, 4.038], [3.966, 6.651, 7.65], [3.166, 4.086, 8.001], [1.581, 5.54, 3.529], [4.561, 2.628, 6.244], [7.739, 6.423, 3.572], [4.772, 6.337, 2.868], [9.447, 6.049, 8.194], [0.092, 2.746, 6.936], [1.938, 5.758, 6.219], [5.357, 4.548, 0.905], [2.901, 9.613, 8.071], [1.628, 6.026, 8.777], [6.783, 0.387, 2.384], [2.925, 0.381, 0.477], [6.353, 1.442, 4.847], [6.674, 6.228, 8.689], [4.476, 6.931, 0.216], [3.225, 7.709, 4.913], [0.748, 0.609, 9.192], [0.754, 9.658, 1.399], [0.577, 0.234, 6.267], [8.771, 1.675, 2.508], [0.965, 8.467, 4.331], [6.85, 2.516, 0.815], [8.511, 3.47, 8.968], [8.138, 9.551, 4.717], [4.506, 9.083, 2.845], [0.012, 7.947, 9.838], [3.951, 0.181, 5.504], [7.03, 0.327, 7.295], [3.018, 4.975, 1.383], [5.831, 3.598, 8.308], [1.011, 1.959, 4.298], [8.89, 1.662, 5.175], [6.828, 7.974, 1.528]], "Sc": [[4.018, 8.624, 6.585], [7.08, 9.684, 8.993], [7.052, 4.441, 10.019], [9.754, 8.62, 5.565], [10.281, 3.109, 2.834]], "Si": [[0.311, 8.099, 1.133], [0.35, 7.05, 8.53], [1.303, 0.608, 0.436], [4.733, 1.538, 5.009], [7.924, 6.88, 1.998], [2.717, 5.615, 7.571], [4.454, 5.814, 1.383], [8.666, 5.611, 4.661], [7.728, 1.248, 1.29], [0.152, 1.744, 5.672], [4.418, 2.991, 7.841], [1.594, 5.56, 1.942]]}}, "run_times": ["a learned potential's quench at 7 K/ps in LAMMPS, 4 melts to a run, 4 runs (397 to 402 atoms): 3,461 to 4,778 s each on 4 vCPUs (AMD EPYC).", "a learned potential's quench of 6 small cells in LAMMPS (81 atoms): 192 s on 4 vCPUs (AMD EPYC).", "r²SCAN relaxation, 6 runs (81 atoms): 34 to 121 s each on 16 vCPUs (AMD EPYC, Intel Xeon).", "r²SCAN single point, 6 runs (81 atoms): 9 to 16 s each on 16 vCPUs (Intel Xeon).", "HSE06 single point, 6 runs (81 atoms): 22 to 28 s each on 16 vCPUs (Intel Xeon)."]}